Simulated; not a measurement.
{"series": "Local modes of As_Ga–B_Ga in zinc-blende GaAs, by charge", "what_changes": "the charge", "about": "These values are gathered from the members' own records, and the series may have further members that aren't given here. A pair of members is compared in the methods that have both. The methods disagree on it if two put it in opposite orders, each by more than any stated margin, and it's otherwise too close to tell if one is within that margin. Signs are counted likewise. A percentage is null where the mean size is within the margin. Agreement between methods doesn't show that they're right.", "quantities": [{"quantity": "the harmonic wavenumber of the highest local vibrational mode of the defect's light atoms and their neighbours, in cm⁻¹", "methods_and_checks": ["Plane-wave PAW DFT in VASP, by finite displacements, in cells of 64 to 224 sites. Each method relaxes the defect itself, on one fixed lattice. A mode counts as local only outside the host's phonon bands, so a defect with none may still vibrate faster than one whose mode lies in a gap between them. Another method's value is for the mode that is highest in r²SCAN, though it may not be that method's own highest. It's r²SCAN's value times their ratio, which may be from a smaller cell or fewer k-points. A small v is a vacancy. For modes of heavier atoms, r²SCAN passed a check against 45 measured lines in semiconductors, with none in an oxide. It found no mode for one. Its harmonic values of the rest were 2.0% off on average and 9% at worst, and its changes between defects in one host were 8% off, with the right sign in 269 of the 270 that were over 3%. HSE06 was about 2% off, and PBEsol and RPBE 3 to 4% too low."], "members": [{"member": "0", "note": "In r²SCAN it lies 83% above the host's phonon bands. The light atom with the largest share is B (93%), which is nearest to As at 2.12 Å and As at 2.14 Å.", "r²SCAN": 521.0, "HSE06": 538.0, "PBEsol": 517.0, "RPBE": 524.0}, {"member": "+1", "note": "In r²SCAN it lies 75% above the host's phonon bands. The light atom with the largest share is B (93%), which is nearest to As at 2.15 Å and As at 2.16 Å.", "r²SCAN": 501.0, "HSE06": 526.0, "PBEsol": 509.0, "RPBE": 522.0}, {"member": "+2", "note": "In r²SCAN it lies 81% above the host's phonon bands. The light atom with the largest share is B (94%), which is nearest to As at 2.16 Å and As at 2.16 Å.", "r²SCAN": 517.0, "HSE06": 539.0, "PBEsol": 524.0, "RPBE": 530.0}], "agreement": {"margin": 10.0, "all methods": {"on_each_member's_sign": {"agree": 3, "disagree": 0}, "on_each_pair's_order": {"agree": 0, "disagree": 0, "too_close_to_tell": 3}}, "HSE06 against r²SCAN": {"on_each_member's_sign": {"agree": 3, "disagree": 0}, "on_each_pair's_order": {"agree": 2, "disagree": 0, "too_close_to_tell": 1}, "mean_difference": 21.3, "mean_absolute_difference_as_percent_of_the_mean_size": 4.2, "mean_absolute_difference_in_changes_between_members_as_percent_of_their_mean_size": 40.0}, "PBEsol against r²SCAN": {"on_each_member's_sign": {"agree": 3, "disagree": 0}, "on_each_pair's_order": {"agree": 1, "disagree": 0, "too_close_to_tell": 2}, "mean_difference": 3.67, "mean_absolute_difference_as_percent_of_the_mean_size": 1.2, "mean_absolute_difference_in_changes_between_members_as_percent_of_their_mean_size": 60.0}, "RPBE against r²SCAN": {"on_each_member's_sign": {"agree": 3, "disagree": 0}, "on_each_pair's_order": {"agree": 0, "disagree": 0, "too_close_to_tell": 3}, "mean_difference": 12.3, "mean_absolute_difference_as_percent_of_the_mean_size": 2.4, "mean_absolute_difference_in_changes_between_members_as_percent_of_their_mean_size": 90.0}}}]}